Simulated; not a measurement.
{"material": "amorphous Si₅₉Al₄₁ oxynitride with 39% N", "family": "silicate, aluminate and oxynitride glasses", "design": {"Al": 41, "Mg": 0, "Sr": 0, "La": 0, "Y": 0, "Sc": 0, "Ta": 0, "Ti": 0, "nitrogen": 39}, "nominal_atomic_percent": {"Si": 23.58, "Al": 16.39, "O": 36.62, "N": 23.41}, "method": "One small cell of this glass, which a learned potential quenched from the melt. r²SCAN in the DFT code relaxed the atoms without spin, in a cell whose volume the potential had set, and HSE06 was run on the result. A gap lies between a cell's highest filled and lowest empty levels at Γ, so tail and defect states count. The formation energy is from the elements' crystals and O₂ and N₂ molecules, with no correction. The quench is many orders of magnitude faster than any real melt's, and the glass has no hydrogen or pores, so a deposited film may be denser or lighter. This composition may crystallise, unmix or lose nitrogen when it is really melted.", "check_against_measurements": "None of these values has been checked against measurements.", "atoms_in_the_cell": {"Al": 13, "N": 19, "O": 29, "Si": 19}, "shows_crystalline_order": false, "formation_energy_ev_per_atom": -2.141, "r2scan_gap_ev": 3.056, "hse06_gap_ev": 3.941, "relaxation": {"converged": true, "steps": 5, "energy_change_ev": -0.126, "largest_force_left_ev_per_angstrom": 0.032}, "structure_from_the_learned_potential": {"cubic_cell_side_angstrom": 9.871, "positions_angstrom": {"Al": [[9.409, 4.668, 1.625], [7.347, 9.76, 0.287], [5.2, 1.671, 9.051], [8.025, 3.854, 4.701], [1.701, 3.34, 0.716], [3.248, 9.344, 7.72], [1.061, 5.991, 8.959], [7.469, 0.843, 4.283], [5.863, 5.187, 6.931], [8.85, 3.532, 8.214], [9.827, 8.874, 8.387], [5.259, 5.599, 3.984], [5.528, 2.346, 6.173]], "N": [[0.544, 7.657, 9.523], [1.788, 1.315, 4.001], [2.073, 3.189, 7.445], [1.014, 1.865, 9.646], [0.519, 8.862, 4.698], [4.142, 1.929, 2.275], [7.823, 9.654, 5.808], [0.076, 3.542, 5.174], [6.103, 1.252, 7.529], [2.834, 8.08, 6.38], [1.372, 0.099, 7.472], [3.406, 3.623, 0.117], [4.652, 6.777, 0.904], [8.36, 4.662, 3.139], [0.505, 2.868, 2.094], [0.597, 9.622, 1.852], [9.399, 6.743, 2.076], [2.984, 5.832, 8.247], [5.855, 3.1, 0.26]], "O": [[4.493, 5.86, 5.83], [0.117, 4.845, 7.698], [9.788, 7.959, 6.817], [7.215, 4.333, 8.021], [6.602, 6.643, 2.914], [8.306, 7.092, 4.72], [7.027, 5.645, 0.532], [5.563, 6.369, 8.204], [4.085, 9.103, 2.247], [4.74, 3.717, 7.369], [7.087, 8.194, 0.861], [0.946, 4.916, 0.454], [3.93, 8.391, 8.906], [8.156, 9.531, 8.506], [4.257, 1.927, 5.092], [1.851, 5.522, 5.891], [8.404, 1.118, 0.825], [6.321, 0.387, 3.068], [2.129, 7.414, 1.797], [8.576, 3.785, 0.109], [4.048, 6.794, 3.531], [5.01, 4.394, 2.651], [3.501, 1.152, 8.394], [5.638, 0.495, 0.488], [6.999, 2.391, 5.055], [9.074, 1.079, 3.659], [8.763, 1.973, 7.471], [2.512, 3.603, 3.798], [6.599, 4.891, 5.299]], "Si": [[1.341, 8.79, 6.154], [3.369, 4.052, 8.309], [8.28, 6.338, 3.25], [0.589, 0.209, 3.522], [8.88, 8.4, 5.432], [3.092, 6.4, 6.44], [3.676, 7.513, 2.167], [7.683, 0.744, 7.252], [1.043, 4.205, 6.408], [5.065, 0.485, 2.083], [0.976, 2.892, 3.804], [4.63, 3.412, 1.422], [0.614, 7.866, 1.37], [6.987, 4.217, 9.701], [3.31, 2.125, 3.807], [1.852, 1.629, 8.211], [6.322, 6.872, 1.274], [4.324, 6.86, 9.089], [0.086, 1.324, 1.142]]}}, "structure_relaxed_by_dft": {"cubic_cell_side_angstrom": 9.871, "positions_angstrom": {"Al": [[9.397, 4.688, 1.61], [7.337, 9.763, 0.293], [5.198, 1.689, 9.05], [8.014, 3.842, 4.683], [1.691, 3.322, 0.709], [3.188, 9.306, 7.777], [1.077, 5.999, 8.965], [7.471, 0.85, 4.265], [5.872, 5.18, 6.944], [8.853, 3.526, 8.221], [9.823, 8.877, 8.384], [5.254, 5.63, 3.971], [5.52, 2.336, 6.169]], "N": [[0.576, 7.673, 9.518], [1.79, 1.312, 4.012], [2.086, 3.193, 7.424], [1.006, 1.853, 9.633], [0.503, 8.836, 4.671], [4.15, 1.944, 2.29], [7.832, 9.662, 5.797], [0.068, 3.541, 5.157], [6.114, 1.268, 7.531], [2.809, 8.073, 6.405], [1.356, 0.099, 7.465], [3.4, 3.629, 0.128], [4.655, 6.77, 0.925], [8.346, 4.652, 3.124], [0.514, 2.844, 2.096], [0.592, 9.624, 1.854], [9.409, 6.755, 2.072], [2.996, 5.836, 8.242], [5.859, 3.11, 0.265]], "O": [[4.5, 5.856, 5.84], [0.115, 4.84, 7.678], [9.787, 7.963, 6.812], [7.216, 4.324, 8.023], [6.609, 6.662, 2.915], [8.307, 7.078, 4.717], [7.041, 5.637, 0.544], [5.581, 6.352, 8.227], [4.071, 9.113, 2.253], [4.741, 3.716, 7.387], [7.092, 8.19, 0.852], [0.959, 4.917, 0.46], [3.956, 8.372, 8.922], [8.166, 9.553, 8.5], [4.246, 1.942, 5.096], [1.851, 5.523, 5.877], [8.397, 1.118, 0.829], [6.337, 0.376, 3.046], [2.134, 7.388, 1.8], [8.575, 3.796, 0.098], [4.04, 6.832, 3.56], [4.998, 4.419, 2.659], [3.486, 1.13, 8.392], [5.631, 0.497, 0.479], [7.001, 2.381, 5.06], [9.087, 1.082, 3.669], [8.76, 1.989, 7.444], [2.501, 3.603, 3.796], [6.603, 4.886, 5.312]], "Si": [[1.328, 8.793, 6.129], [3.369, 4.048, 8.319], [8.289, 6.333, 3.233], [0.599, 0.207, 3.518], [8.868, 8.389, 5.431], [3.095, 6.394, 6.439], [3.678, 7.524, 2.177], [7.691, 0.747, 7.241], [1.042, 4.199, 6.385], [5.06, 0.494, 2.077], [0.976, 2.875, 3.81], [4.642, 3.423, 1.438], [0.628, 7.879, 1.379], [6.992, 4.22, 9.702], [3.305, 2.138, 3.81], [1.839, 1.633, 8.191], [6.327, 6.87, 1.279], [4.336, 6.839, 9.114], [0.083, 1.318, 1.143]]}}, "run_times": ["a learned potential's quench at 7 K/ps in LAMMPS, 4 melts to a run, 4 runs (398 to 400 atoms): 4,247 to 4,650 s each on 4 vCPUs (AMD EPYC).", "a learned potential's quench of 6 small cells in LAMMPS (80 atoms): 249 s on 4 vCPUs (AMD EPYC).", "r²SCAN relaxation, 6 runs (80 atoms): 14 to 29 s each on 16 vCPUs (AMD EPYC, Intel Xeon).", "r²SCAN single point, 6 runs (80 atoms): 6 to 13 s each on 16 vCPUs (Intel Xeon).", "HSE06 single point, 6 runs (80 atoms): 20 to 26 s each on 16 vCPUs (Intel Xeon)."]}